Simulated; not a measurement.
{"series": "Diffusion of O along the Σ3 (110) twist boundary of metals", "what_changes": "the host", "about": "These values are gathered from the members' own records, and the series may have further members that aren't given here. A pair of members is compared in the methods that have both. The methods disagree on it if two put it in opposite orders, each by more than any stated margin, and it's otherwise too close to tell if one is within that margin. Signs are counted likewise. A percentage is null where the mean size is within the margin. Agreement between methods doesn't show that they're right.", "quantities": [{"quantity": "activation energy in the easiest direction, in eV", "methods_and_checks": ["r²SCAN forms and saddles in the DFT code, from a learned potential's search, with the other methods as single points on those structures, scaled to their own lattices. They're at 0 K, with one defect in a small periodic cell. Each activation energy counts from the lowest state in its own cell, so a boundary that binds the mover can have a higher one than the crystal and still carry more. H, B, C, N and O were made to travel only as interstitials. This sort missed its lab check, of activation energies in metals. Differences between guests in one metal were off by 0.41 eV, or 148% of their measured size. Differences between metals' self-diffusion were off by 0.50 eV, or 54% of their measured size. Most guests' measurements are of the triple product, which includes segregation, and were compared with the route's top over the guest in the perfect crystal. The median of three of our higher-energy boundaries stood for a polycrystal. Each was taken in its easiest direction, though a real polycrystal needs the harder ones too."], "members": [{"member": "Mo (bcc)", "r²SCAN": 0.97, "PBEsol": 0.94, "RPBE": 0.8}, {"member": "W (bcc)", "r²SCAN": 1.01, "PBEsol": 0.98, "RPBE": 0.87}], "agreement": {"margin": 0.05, "all methods": {"on_each_member's_sign": {"agree": 2, "disagree": 0}, "on_each_pair's_order": {"agree": 0, "disagree": 0, "too_close_to_tell": 1}}, "PBEsol against r²SCAN": {"on_each_member's_sign": {"agree": 2, "disagree": 0}, "on_each_pair's_order": {"agree": 0, "disagree": 0, "too_close_to_tell": 1}, "mean_difference": -0.03, "mean_absolute_difference_as_percent_of_the_mean_size": 3.0, "mean_absolute_difference_in_changes_between_members_as_percent_of_their_mean_size": null}, "RPBE against r²SCAN": {"on_each_member's_sign": {"agree": 2, "disagree": 0}, "on_each_pair's_order": {"agree": 0, "disagree": 0, "too_close_to_tell": 1}, "mean_difference": -0.155, "mean_absolute_difference_as_percent_of_the_mean_size": 15.7, "mean_absolute_difference_in_changes_between_members_as_percent_of_their_mean_size": null}}}, {"quantity": "segregation energy of the lowest state, in eV (negative where it's bound)", "methods_and_checks": ["r²SCAN forms and saddles in the DFT code, from a learned potential's search, with the other methods as single points on those structures, scaled to their own lattices. They're at 0 K, with one defect in a small periodic cell. Each activation energy counts from the lowest state in its own cell, so a boundary that binds the mover can have a higher one than the crystal and still carry more. H, B, C, N and O were made to travel only as interstitials. This sort missed its lab check, of activation energies in metals. Differences between guests in one metal were off by 0.41 eV, or 148% of their measured size. Differences between metals' self-diffusion were off by 0.50 eV, or 54% of their measured size. Most guests' measurements are of the triple product, which includes segregation, and were compared with the route's top over the guest in the perfect crystal. The median of three of our higher-energy boundaries stood for a polycrystal. Each was taken in its easiest direction, though a real polycrystal needs the harder ones too."], "members": [{"member": "Mo (bcc)", "note": "For O as an interstitial, in the perfect crystal: its path is nearly flat, and in r²SCAN, PBEsol and RPBE the point that the search took for its top lies under its lowest form, so the energies count from that point, and the barrier is the size of their difference.", "r²SCAN": -1.49, "PBEsol": -1.41, "RPBE": -1.27}, {"member": "W (bcc)", "r²SCAN": -1.62, "PBEsol": -1.52, "RPBE": -1.4}], "agreement": {"margin": 0.05, "all methods": {"on_each_member's_sign": {"agree": 2, "disagree": 0}, "on_each_pair's_order": {"agree": 1, "disagree": 0}}, "PBEsol against r²SCAN": {"on_each_member's_sign": {"agree": 2, "disagree": 0}, "on_each_pair's_order": {"agree": 1, "disagree": 0}, "mean_difference": 0.09, "mean_absolute_difference_as_percent_of_the_mean_size": 5.8, "mean_absolute_difference_in_changes_between_members_as_percent_of_their_mean_size": 15.4}, "RPBE against r²SCAN": {"on_each_member's_sign": {"agree": 2, "disagree": 0}, "on_each_pair's_order": {"agree": 1, "disagree": 0}, "mean_difference": 0.22, "mean_absolute_difference_as_percent_of_the_mean_size": 14.1, "mean_absolute_difference_in_changes_between_members_as_percent_of_their_mean_size": 0.0}}}, {"quantity": "activation energy in the easiest direction less the perfect crystal's, in eV", "methods_and_checks": ["r²SCAN forms and saddles in the DFT code, from a learned potential's search, with the other methods as single points on those structures, scaled to their own lattices. They're at 0 K, with one defect in a small periodic cell. Each activation energy counts from the lowest state in its own cell, so a boundary that binds the mover can have a higher one than the crystal and still carry more. H, B, C, N and O were made to travel only as interstitials. This sort missed its lab check, of activation energies in metals. Differences between guests in one metal were off by 0.41 eV, or 148% of their measured size. Differences between metals' self-diffusion were off by 0.50 eV, or 54% of their measured size. Most guests' measurements are of the triple product, which includes segregation, and were compared with the route's top over the guest in the perfect crystal. The median of three of our higher-energy boundaries stood for a polycrystal. Each was taken in its easiest direction, though a real polycrystal needs the harder ones too."], "members": [{"member": "Mo (bcc)", "note": "For O as an interstitial, in the perfect crystal: its path is nearly flat, and in r²SCAN, PBEsol and RPBE the point that the search took for its top lies under its lowest form, so the energies count from that point, and the barrier is the size of their difference.", "r²SCAN": 0.94, "PBEsol": 0.87, "RPBE": 0.7}, {"member": "W (bcc)", "r²SCAN": 0.84, "PBEsol": 0.78, "RPBE": 0.66}], "agreement": {"margin": 0.05, "all methods": {"on_each_member's_sign": {"agree": 2, "disagree": 0}, "on_each_pair's_order": {"agree": 0, "disagree": 0, "too_close_to_tell": 1}}, "PBEsol against r²SCAN": {"on_each_member's_sign": {"agree": 2, "disagree": 0}, "on_each_pair's_order": {"agree": 1, "disagree": 0}, "mean_difference": -0.065, "mean_absolute_difference_as_percent_of_the_mean_size": 7.3, "mean_absolute_difference_in_changes_between_members_as_percent_of_their_mean_size": 10.0}, "RPBE against r²SCAN": {"on_each_member's_sign": {"agree": 2, "disagree": 0}, "on_each_pair's_order": {"agree": 0, "disagree": 0, "too_close_to_tell": 1}, "mean_difference": -0.21, "mean_absolute_difference_as_percent_of_the_mean_size": 23.6, "mean_absolute_difference_in_changes_between_members_as_percent_of_their_mean_size": 60.0}}}, {"quantity": "activation energy of that mover's dilute flux in the easiest direction less the perfect crystal's, in eV (with the segregation energy counted)", "methods_and_checks": ["r²SCAN forms and saddles in the DFT code, from a learned potential's search, with the other methods as single points on those structures, scaled to their own lattices. They're at 0 K, with one defect in a small periodic cell. Each activation energy counts from the lowest state in its own cell, so a boundary that binds the mover can have a higher one than the crystal and still carry more. H, B, C, N and O were made to travel only as interstitials. This sort missed its lab check, of activation energies in metals. Differences between guests in one metal were off by 0.41 eV, or 148% of their measured size. Differences between metals' self-diffusion were off by 0.50 eV, or 54% of their measured size. Most guests' measurements are of the triple product, which includes segregation, and were compared with the route's top over the guest in the perfect crystal. The median of three of our higher-energy boundaries stood for a polycrystal. Each was taken in its easiest direction, though a real polycrystal needs the harder ones too."], "members": [{"member": "Mo (bcc)", "note": "For O as an interstitial, in the perfect crystal: its path is nearly flat, and in r²SCAN, PBEsol and RPBE the point that the search took for its top lies under its lowest form, so the energies count from that point, and the barrier is the size of their difference.", "r²SCAN": -0.55, "PBEsol": -0.54, "RPBE": -0.57}, {"member": "W (bcc)", "r²SCAN": -0.78, "PBEsol": -0.75, "RPBE": -0.74}], "agreement": {"margin": 0.05, "all methods": {"on_each_member's_sign": {"agree": 2, "disagree": 0}, "on_each_pair's_order": {"agree": 1, "disagree": 0}}, "PBEsol against r²SCAN": {"on_each_member's_sign": {"agree": 2, "disagree": 0}, "on_each_pair's_order": {"agree": 1, "disagree": 0}, "mean_difference": 0.02, "mean_absolute_difference_as_percent_of_the_mean_size": 3.0, "mean_absolute_difference_in_changes_between_members_as_percent_of_their_mean_size": 8.7}, "RPBE against r²SCAN": {"on_each_member's_sign": {"agree": 2, "disagree": 0}, "on_each_pair's_order": {"agree": 1, "disagree": 0}, "mean_difference": 0.01, "mean_absolute_difference_as_percent_of_the_mean_size": 4.5, "mean_absolute_difference_in_changes_between_members_as_percent_of_their_mean_size": 26.1}}}]}